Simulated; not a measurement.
{"formula": "Fr2RbBr3", "space_group": "P-3m1", "property": "Bader charges", "method": {"name": "r²SCAN+rVV10, with Bader's analysis of the density", "program": "our DFT code", "known_error": "In our tests on over 100 crystals, our DFT code's and VASP's mean charges of an element differed by 0.01 e in the median, and by about 0.3 e at most, in perchlorates, where our DFT code's match a calculation with all the electrons."}, "notes": ["A Bader charge is not an oxidation state: in a salt it's usually smaller, and in an alloy it also counts how the atoms share the space.", "Our own script averages the atoms' charges, and gives any maximum of the density on a bond between two like atoms of a non-metal or metalloid to those atoms.", "The values leave out spin–orbit coupling.", "The remaining notes are on the crystal's structure and ground state.", "Nearly all the compounds of Fr from which the hull is built are copies of like elements' compounds, so a missing competing phase is likelier than usual.", "The gap of a halide in r²SCAN+rVV10 is typically 25 to 35% too narrow, by our tests.", "With spin–orbit coupling a gap in r²SCAN+rVV10 is usually too narrow, so it needn't be nearer the real one than the gap without."], "structure": {"cell": {"a": 5.053, "c": 12.607}, "sites": [["Fr", "2d", "1/3", "2/3", 0.3238], ["Rb", "1a", 0, 0, 0], ["Br", "1b", 0, 0, 0.5], ["Br", "2d", "1/3", "2/3", 0.8528]], "relaxed_in": "r²SCAN+rVV10", "starting_structure": "a guess, made by putting other elements into another crystal's structure, with its cell estimated from like compounds, by learned potentials and a fit to DFT's volumes"}, "values": {"mean_charges_e": {"Fr": 0.84, "Rb": 0.84, "Br": -0.84}, "mean_basin_volumes_Å3": {"Fr": 46.0, "Rb": 30.3, "Br": 48.6}}, "ground_state": {"method": "r²SCAN+rVV10", "program": "our DFT code", "energy_above_hull_meV_per_atom": 42, "magnetic_order": "none"}, "notes_on_the_results": {"notes": ["The basins leave out 4% of the cell, where the density is under 0.001 electrons per bohr³."]}, "run_times": {"this_property": ["Our DFT code, r²SCAN+rVV10 single point with Bader charges (6 atoms, 144 k-points): 24 s on 4 vCPUs (Intel Xeon)."]}}